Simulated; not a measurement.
{"formula": "Na7BiO6", "space_group": "C2/m", "property": "effective masses", "method": {"name": "r²SCAN without spin–orbit coupling or phonons, as the bare bands' conductivity masses, averaged over each edge's carriers at 300 K", "program": "The DFT code and BoltzTraP2 26.3.1", "known_error": "We have no test on bands as narrow as its holes', whose masses depend strongly on the functional, and whose real carriers often hop as small polarons, while in our tests the electrons' masses of 12 semiconductors were 8% off HSE06's."}, "notes": ["A carrier's mass is the harmonic mean over directions.", "The distance to the next band is the least at one k-point, among the states within 0.1 eV of the edge.", "Coordinates of k are in the reciprocal axes of the conventional cell.", "The remaining notes are on the crystal's structure and ground state.", "The gap in r²SCAN is typically 20 to 30% too narrow, by our tests."], "values": {"electron_mass_mₑ": 0.42, "electron_masses_by_direction_mₑ": {"along b": 0.39, "at 15° from the normal to the bc plane": 0.43, "at 15° from c": 0.46}, "electron_density_of_states_mass_mₑ": 0.41, "effective_density_of_conduction_states_at_300_K_per_cm3": 6.6e+18, "conduction_bottom_at": "Γ", "distance_to_the_next_conduction_band_eV": 3.09, "hole_mass_mₑ": 6.1, "hole_masses_by_direction_mₑ": {"along b": 3.6, "at 10° from the normal to the ab plane": 6.3, "at 10° from a": 18}, "hole_density_of_states_mass_mₑ": 6.8, "effective_density_of_valence_states_at_300_K_per_cm3": 4.4e+20, "valence_top_at": "zone-boundary point k = (1, 0, 0)", "distance_to_the_next_valence_band_eV": 0.01}, "structure": {"cell": {"a": 11.328, "b": 6.496, "c": 6.102, "beta": 120.94}, "sites": [["Na", "2a", 0, 0, 0], ["Na", "4i", 0.2344, 0, 0.9682], ["Na", "8j", 0.134, 0.2563, 0.5334], ["Bi", "2b", 0, 0.5, 0], ["O", "4i", 0.2986, 0, 0.6517], ["O", "8j", 0.0731, 0.2679, 0.8478]], "relaxed_in": "r²SCAN", "starting_structure": "a guess, made by putting other elements into another crystal's structure, and relaxing or resizing it with learned potentials"}, "ground_state": {"method": "r²SCAN", "program": "dft", "energy_above_hull_meV_per_atom": 15, "magnetic_order": "none"}, "notes_on_the_results": {"notes": ["The remaining notes are on the crystal's structure and ground state.", "The crystal's relaxation began in space group P1 with 14 atoms in the primitive cell, and ended within 0.03 Å of the higher symmetry of space group C2/m."]}, "run_times": {"this_property": ["r²SCAN single point with band energies, 5 runs (14 atoms, 48 k-points): from 10 s (bands at 172 k-points) to 15 s (bands at 246 k-points) on 16 vCPUs, summing to 60 s.", "BoltzTraP2, band interpolation and Boltzmann transport (14 atoms, 8 bands, 679 irreducible k-points): 22 s on 4 vCPUs (AMD EPYC).", "Together these used 17 vCPU-minutes."]}}